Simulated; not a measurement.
{"formula": "AgNb2F12", "space_group": "P-1", "property": "a calculation that gave no result", "of": {"calculation": "magnetocrystalline anisotropy", "settings": {"functional": "r2SCAN", "self-consistent": false}}, "method": {"name": "magnetocrystalline anisotropy, for the crystal as relaxed in r²SCAN+rVV10", "program": "dft"}, "notes": ["The remaining notes are on the crystal's structure and ground state.", "Without a U, the gap in r²SCAN+rVV10 of a compound with moments on an open d shell can be several times too narrow.", "r²SCAN+rVV10 can choose the wrong magnetic order, or give one to a crystal that really has none."], "caution": "The crystal's structure or ground state is in some doubt; see the notes after the results.", "structure": {"cell": {"a": 4.973, "b": 5.422, "c": 8.81, "alpha": 76.46, "beta": 88.35, "gamma": 65.26}, "sites": [["Ag", "1a", 0, 0, 0], ["Nb", "2i", 0.2326, 0.5262, 0.7211], ["F", "2i", 0.1677, 0.2449, 0.2736], ["F", "2i", 0.1807, 0.2804, 0.6239], ["F", "2i", 0.1997, 0.2779, 0.9244], ["F", "2i", 0.2873, 0.7415, 0.8659], ["F", "2i", 0.2954, 0.7512, 0.5453], ["F", "2i", 0.3526, 0.6892, 0.2254]], "relaxed_in": "r²SCAN+rVV10", "starting_structure": "a guess, made by putting other elements into another crystal's structure, and relaxing or resizing it with learned potentials"}, "ground_state": {"method": "r²SCAN+rVV10", "program": "dft", "energy_above_hull_meV_per_atom": 0, "magnetic_order": "ferromagnetic", "kind_of_order_is_decided_in_this_method": false}, "notes_on_the_results": {"notes": ["The anisotropy is not settled, since second variation couldn't be solved, and self-consistent runs alone aren't made for an order of so low a symmetry. The finest k-mesh has 60 points, with a smearing of 0.05 eV.", "The remaining notes are on the crystal's structure and ground state.", "The magnetic order is undecided, since the lowest states are too close to rank with confidence."]}, "run_times": {"this_calculation": ["r²SCAN single point with force-theorem magnetic anisotropy, stopped by an error (15 atoms, 60 k-points, spin-polarised): 35 s on 16 vCPUs (AMD EPYC).", "r²SCAN single point (15 atoms, 60 k-points, spin-polarised): 18 s on 16 vCPUs (AMD EPYC).", "pymatgen, Ewald sums of magnetic dipoles: 1 s on 4 vCPUs (AMD EPYC).", "Together these used 14 vCPU-minutes."]}}